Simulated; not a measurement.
{"material": "Pbcn Rh₂O₃(100) on R-3m B₆O(01-12)", "family": "junctions of semiconductors and insulators", "design": {"substrate": "B6O", "film": "Rh2O3", "fit": 1}, "method": "One abrupt interface between two stoichiometric slabs in vacuum, at 0 K, with the film strained to the substrate. Indices are on the axes of each space group's standard setting. Each crystal was relaxed beforehand in r²SCAN+rVV10 in VASP. The learned potential PET-MAD ranked its faces and endings, and with D3 chose the arrangement, and but for magnetic metals and some other magnets set the film's thinning and inner displacements and each slab's far face, which DFT holds as they are. r²SCAN+rVV10 in our DFT code (PAW, 480 eV, dipole correction) relaxed up to 6 Å on each side of the interface, and the same atoms of each slab alone, for up to three pairs of endings. The values are those of the pair with the highest work of separation less the cost of its two cuts, which is the potential's less what the bare slabs gain in DFT. Band edges are those of the unstrained bulk crystals in HSE06, plus any spin–orbit shift from r²SCAN in VASP, lined up by the atoms' potentials in each slab's middle, and followed to the interface along any field there.", "check_against_measurements": {"summary": "The valence offsets were compared with published measurements on 103 pairs, whatever face was measured, and the conduction offsets on 40, many of them derived from measured gaps. They were 0.91 and 0.93 eV off (root mean square). Half of the valence offsets were within 0.38 eV, but 19 missed by over 1 eV, and the worst by 3.9 eV. Sorted afterwards, those with a face that is said to be made neutral by a partly filled plane, or with a warning of a field, did no better than predicting no change, and those with a gap of over 6 eV were about 1.2 eV off. The work and the dipole are unchecked. About a fifth of the library was added after this comparison: most of its magnets, ordered alloys and semimetals, every crystal of over 24 atoms, and those with Pr, Nd or a noble gas.", "properties": {"valence offset": {"bar": "missed, with a mean error in a change of 0.92 eV, against a bar of 0.35 and 1.76 for predicting no change", "least_change_taken_as_resolved": "0.95 eV"}, "conduction offset": {"bar": "missed, with a mean error in a change of 0.70 eV, against a bar of 0.35 and 1.42 for predicting no change", "least_change_taken_as_resolved": "0.95 eV"}}}, "warnings": ["Nothing tests how far the two crystals would react in time, or whether this interface could be grown. Other faces, endings or oxygen contents can give very different values."], "substrate": {"formula": "B6O", "space_group": "R-3m", "lattice_lengths_A": [5.373, 5.373, 12.259], "face": "(01-12)", "cells_in_the_ending": 1, "outer_planes_before_relaxing": "B₃, O at 0.6 Å, B₂ at 1.0 Å, B₂ at 1.5 Å", "on_the_relaxed_bare_face": "each element's outermost atom lies at a depth of 0.0 Å for B and 0.5 Å for O", "hse06_gap_eV": 2.8, "r2scan_rvv10_gap_without_spin_orbit_coupling_eV": 2.11, "spin_orbit_coupling_included": false, "bare_ionisation_energy_eV": 6.37, "bare_electron_affinity_eV": 3.56}, "film": {"formula": "Rh2O3", "space_group": "Pbcn", "lattice_lengths_A": [7.244, 5.177, 5.38], "face": "(100)", "cells_in_the_ending": 1, "outer_planes_before_relaxing": "O₂, Rh₂ at 0.3 Å, O₂ at 1.1 Å, Rh₂ at 1.9 Å", "on_the_relaxed_bare_face": "each element's outermost atom lies at a depth of 0.0 Å for O and 0.3 Å for Rh", "note": "The lattice lengths are the unstrained crystal's, and the bare levels the strained film's.", "hse06_gap_eV": 2.56, "r2scan_rvv10_gap_without_spin_orbit_coupling_eV": 0.99, "spin_orbit_coupling_included": true, "bare_ionisation_energy_eV": 6.07, "bare_electron_affinity_eV": 3.51}, "fit": "1 cell of Rh₂O₃(100) on 1 of B₆O(01-12), with [010] along [01-1-1], in 27.6 Å² and 140 atoms; the film is strained by −0.1% and −0.9% in the plane and +0.5% along its normal", "values": {"valence_offset_eV": -1.32, "conduction_offset_eV": -1.56, "work_of_separation_J_per_m2": 3.84, "shortest_distance_across_A": 1.42, "interface_dipole_eV": -1.61, "alignment": "staggered (type II), with the lower conduction edge in Rh₂O₃ and the higher valence edge in B₆O"}, "standard_errors": {}, "definitions": {"valence_offset_eV": "The film's valence edge less the substrate's.", "conduction_offset_eV": "The film's conduction edge less the substrate's.", "work_of_separation_J_per_m2": "The energy to part the interface into two relaxed slabs, with the film still strained.", "shortest_distance_across_A": "The shortest distance between an atom of the substrate and one of the film.", "interface_dipole_eV": "How far joining raises the film's levels against the substrate's, from where a common vacuum level puts them."}, "search": ["the learned potential PET-MAD, with D3's dispersion, relaxed 32 placings, and has a work of separation of 4.57 J/m² for this one", "B₆O ends, before relaxing and in one cell of its face, in B₃, O at 0.6 Å, B₂ at 1.0 Å, B₂ at 1.5 Å", "Rh₂O₃ ends, before relaxing and in one cell of its face, in O₂, Rh₂ at 0.3 Å, O₂ at 1.1 Å, Rh₂ at 1.9 Å"], "other_endings": [], "bonding": "shortest distance across 1.42 Å (O–B, the film's atom first); contacts within 1.17 times their covalent radii and 0.7 Å of both atoms' shortest: O–B 7.3 per nm² at 1.42–1.43 Å, Rh–B 3.6 per nm² at 2.13 Å, Rh–O 3.6 per nm² at 2.37 Å", "structure": {"cell_A": [[5.13, 0.0, 0.0], [0.0, 5.373, 0.0], [0.0, 0.0, 57.6]], "symbols": "B B B O B B B B B B O B B B B B B O B B B B B B O B B B B B B O B B B B B B O B B B B B B O B B B B B B O B B B B B B O B B B B B B O B B B O O Rh Rh O O Rh Rh O O O O Rh Rh O O Rh Rh O O O O Rh Rh O O Rh Rh O O O O Rh Rh O O Rh Rh O O O O Rh Rh O O Rh Rh O O O O Rh Rh O O Rh Rh O O O O Rh Rh O O Rh Rh O O", "substrate_atoms": 70, "positions_from_the_learned_potential_A": [[0.87, 2.69, 7.25], [2.25, 1.88, 7.51], [2.25, 3.5, 7.51], [0.12, 0.0, 7.82], [0.74, 1.2, 8.17], [0.74, 4.17, 8.17], [3.31, 2.69, 8.61], [4.96, 2.69, 8.64], [2.32, 4.12, 9.11], [2.32, 1.25, 9.11], [2.94, 0.0, 9.56], [0.78, 3.56, 9.88], [0.78, 1.81, 9.87], [2.29, 2.69, 10.12], [3.66, 0.0, 10.85], [0.05, 4.48, 11.09], [0.05, 0.9, 11.09], [3.0, 2.69, 11.44], [3.64, 3.96, 11.88], [3.64, 1.41, 11.88], [0.98, 0.0, 12.32], [2.67, 0.0, 12.35], [0.01, 1.41, 12.79], [0.01, 3.96, 12.79], [0.63, 2.69, 13.24], [3.6, 0.89, 13.58], [3.6, 4.48, 13.58], [5.11, 0.0, 13.83], [1.34, 2.69, 14.54], [2.86, 1.8, 14.79], [2.86, 3.58, 14.79], [0.69, 0.0, 15.14], [1.32, 1.27, 15.58], [1.32, 4.1, 15.58], [3.79, 2.69, 16.02], [0.35, 2.69, 16.05], [2.82, 4.1, 16.49], [2.82, 1.27, 16.49], [3.44, 0.0, 16.94], [1.28, 3.58, 17.28], [1.28, 1.8, 17.28], [2.8, 2.69, 17.53], [4.15, 0.0, 18.25], [0.54, 4.48, 18.5], [0.54, 0.89, 18.5], [3.51, 2.69, 18.84], [4.13, 3.96, 19.29], [4.13, 1.41, 19.29], [1.47, 0.0, 19.73], [3.16, 0.0, 19.76], [0.5, 1.41, 20.2], [0.5, 3.96, 20.2], [1.14, 2.69, 20.62], [4.09, 0.89, 20.99], [4.09, 4.48, 20.98], [0.47, 0.0, 21.23], [1.84, 2.69, 21.94], [3.35, 1.79, 22.21], [3.35, 3.59, 22.21], [1.17, 0.0, 22.54], [1.81, 1.27, 22.97], [1.81, 4.1, 22.96], [4.28, 2.69, 23.43], [0.83, 2.69, 23.4], [3.3, 4.13, 23.94], [3.3, 1.24, 23.94], [3.7, 5.37, 24.55], [1.76, 3.55, 24.64], [1.78, 1.85, 24.65], [3.39, 2.68, 24.9], [1.62, 0.45, 50.35], [0.52, 3.14, 50.35], [2.28, 2.29, 50.02], [4.99, 4.98, 50.02], [3.36, 3.83, 49.34], [3.91, 1.15, 49.35], [4.9, 2.67, 48.52], [2.37, 5.36, 48.52], [0.52, 4.61, 48.17], [1.63, 1.92, 48.17], [4.18, 1.88, 46.73], [3.09, 4.57, 46.74], [4.91, 5.36, 46.41], [2.36, 2.67, 46.41], [1.34, 1.15, 45.63], [0.81, 3.84, 45.63], [2.36, 5.02, 44.86], [4.92, 2.33, 44.86], [3.08, 3.1, 44.53], [4.19, 0.41, 44.53], [1.62, 0.42, 43.1], [0.52, 3.1, 43.1], [2.35, 2.33, 42.77], [4.92, 5.02, 42.77], [3.37, 3.84, 41.99], [3.9, 1.15, 41.99], [4.92, 2.66, 41.21], [2.36, 5.35, 41.21], [0.53, 4.58, 40.89], [1.63, 1.89, 40.89], [4.19, 1.89, 39.45], [3.09, 4.58, 39.46], [4.92, 5.35, 39.13], [2.36, 2.66, 39.13], [1.34, 1.15, 38.35], [0.81, 3.84, 38.35], [2.36, 5.02, 37.58], [4.92, 2.33, 37.57], [3.08, 3.1, 37.25], [4.19, 0.41, 37.25], [1.62, 0.42, 35.82], [0.52, 3.1, 35.82], [2.35, 2.33, 35.49], [4.92, 5.02, 35.49], [3.37, 3.84, 34.71], [3.9, 1.15, 34.71], [4.92, 2.66, 33.93], [2.36, 5.35, 33.93], [0.53, 4.58, 33.61], [1.63, 1.89, 33.61], [4.19, 1.89, 32.17], [3.09, 4.58, 32.18], [4.92, 5.35, 31.85], [2.36, 2.66, 31.85], [1.34, 1.15, 31.07], [0.81, 3.84, 31.09], [2.37, 5.0, 30.28], [4.92, 2.33, 30.3], [3.08, 3.11, 29.95], [4.21, 0.42, 29.95], [1.61, 0.32, 28.48], [0.54, 3.04, 28.6], [2.34, 2.25, 28.24], [4.92, 4.9, 28.21], [3.39, 3.83, 27.43], [3.84, 1.15, 27.41], [4.78, 2.66, 26.51], [2.37, 5.35, 26.62], [1.02, 4.1, 25.71], [1.11, 1.36, 25.78]], "relaxed_positions_A": [[0.87, 2.69, 7.25], [2.25, 1.88, 7.51], [2.25, 3.5, 7.51], [0.12, 0.0, 7.82], [0.74, 1.2, 8.17], [0.74, 4.17, 8.17], [3.31, 2.69, 8.61], [4.96, 2.69, 8.64], [2.32, 4.12, 9.11], [2.32, 1.25, 9.11], [2.94, 0.0, 9.56], [0.78, 3.56, 9.88], [0.78, 1.81, 9.87], [2.29, 2.69, 10.12], [3.66, 0.0, 10.85], [0.05, 4.48, 11.09], [0.05, 0.9, 11.09], [3.0, 2.69, 11.44], [3.64, 3.96, 11.88], [3.64, 1.41, 11.88], [0.98, 0.0, 12.32], [2.67, 0.0, 12.35], [0.01, 1.41, 12.79], [0.01, 3.96, 12.79], [0.63, 2.69, 13.24], [3.6, 0.89, 13.58], [3.6, 4.48, 13.58], [5.11, 0.0, 13.83], [1.34, 2.69, 14.54], [2.86, 1.8, 14.79], [2.86, 3.58, 14.79], [0.69, 0.0, 15.14], [1.32, 1.27, 15.58], [1.32, 4.1, 15.58], [3.79, 2.69, 16.02], [0.35, 2.69, 16.05], [2.82, 4.1, 16.49], [2.82, 1.27, 16.49], [3.44, 0.0, 16.94], [1.28, 3.58, 17.28], [1.28, 1.8, 17.28], [2.8, 2.69, 17.53], [4.15, 0.0, 18.25], [0.54, 4.48, 18.5], [0.54, 0.89, 18.5], [3.51, 2.69, 18.84], [4.13, 3.96, 19.29], [4.13, 1.41, 19.29], [1.47, 0.0, 19.73], [3.16, 0.0, 19.76], [0.5, 1.41, 20.2], [0.5, 3.96, 20.2], [1.13, 2.69, 20.64], [4.09, 0.89, 20.99], [4.09, 4.48, 20.99], [0.48, 0.0, 21.23], [1.84, 2.69, 21.95], [3.36, 1.78, 22.23], [3.35, 3.59, 22.22], [1.17, 0.01, 22.55], [1.8, 1.28, 22.99], [1.81, 4.11, 22.98], [4.28, 2.7, 23.44], [0.84, 2.69, 23.43], [3.28, 4.14, 23.95], [3.29, 1.25, 23.96], [3.67, 5.38, 24.61], [1.75, 3.57, 24.66], [1.79, 1.87, 24.68], [3.38, 2.7, 24.91], [1.64, 0.39, 50.34], [0.54, 3.08, 50.34], [2.3, 2.23, 50.01], [5.01, 4.92, 50.0], [3.39, 3.78, 49.33], [3.93, 1.09, 49.33], [4.92, 2.61, 48.51], [2.39, 5.3, 48.51], [0.54, 4.55, 48.15], [1.65, 1.86, 48.15], [4.21, 1.82, 46.72], [3.11, 4.51, 46.72], [4.94, 5.3, 46.39], [2.38, 2.61, 46.39], [1.36, 1.1, 45.62], [0.83, 3.78, 45.62], [2.38, 4.96, 44.84], [4.94, 2.27, 44.84], [3.11, 3.04, 44.51], [4.21, 0.36, 44.51], [1.65, 0.36, 43.08], [0.54, 3.04, 43.08], [2.38, 2.27, 42.75], [4.94, 4.96, 42.75], [3.4, 3.78, 41.97], [3.93, 1.09, 41.97], [4.95, 2.6, 41.2], [2.38, 5.29, 41.2], [0.55, 4.52, 40.87], [1.65, 1.83, 40.87], [4.21, 1.83, 39.44], [3.11, 4.52, 39.44], [4.94, 5.29, 39.11], [2.38, 2.6, 39.11], [1.36, 1.09, 38.34], [0.83, 3.78, 38.34], [2.38, 4.96, 37.56], [4.94, 2.27, 37.56], [3.11, 3.04, 37.23], [4.21, 0.36, 37.23], [1.65, 0.36, 35.8], [0.54, 3.04, 35.8], [2.38, 2.27, 35.47], [4.94, 4.96, 35.47], [3.4, 3.78, 34.69], [3.93, 1.09, 34.69], [4.95, 2.6, 33.91], [2.38, 5.29, 33.92], [0.55, 4.52, 33.59], [1.65, 1.83, 33.59], [4.21, 1.83, 32.16], [3.11, 4.52, 32.16], [4.94, 5.29, 31.83], [2.38, 2.6, 31.83], [1.37, 1.08, 31.05], [0.84, 3.78, 31.07], [2.39, 4.94, 30.26], [4.96, 2.27, 30.29], [3.12, 3.04, 29.94], [4.23, 0.37, 29.93], [1.64, 0.27, 28.48], [0.57, 2.99, 28.6], [2.37, 2.24, 28.23], [4.94, 4.85, 28.22], [3.41, 3.81, 27.43], [3.87, 1.12, 27.41], [4.78, 2.67, 26.51], [2.41, 5.33, 26.61], [0.99, 4.15, 25.72], [1.16, 1.4, 25.86]], "largest_force_eV_per_A": 0.028}, "run_times": ["structure search with the learned potential PET-MAD and D3 (140 atoms): 371 s on 16 vCPUs (AMD EPYC).", "r²SCAN+rVV10 potentials and edges of a bulk crystal in our DFT code, 2 runs (14 to 20 atoms): 4 to 10 s each on 16 vCPUs (AMD EPYC).", "HSE06 band edges of a bulk crystal in our DFT code (14 atoms): 8 s on 16 vCPUs (Intel Xeon).", "HSE06 band edges of a bulk crystal in our DFT code (20 atoms): 6 s on 60 vCPUs (AMD EPYC).", "r²SCAN+rVV10 relaxation of a slab in our DFT code, 3 runs (70 to 140 atoms): 109 to 666 s each on 16 vCPUs (Intel Xeon).", "r²SCAN+rVV10 single point of a slab in our DFT code, 3 runs (70 to 140 atoms): 25 to 226 s each on 16 vCPUs (Intel Xeon)."]}